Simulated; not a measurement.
{"series": "The ideal strength of diamond-cubic crystals in tension along [2 1 1]", "what_changes": "the crystal", "about": "These values are gathered from the members' own records, and the series may have further members that aren't given here. A pair of members is compared in the methods that have both. The methods disagree on it if two put it in opposite orders, each by more than any stated margin, and it's otherwise too close to tell if one is within that margin. Signs are counted likewise. A percentage is null where the mean size is within the margin. Agreement between methods doesn't show that they're right.", "quantities": [{"quantity": "the peak stress, in GPa", "methods_and_checks": ["The ideal strength is the first peak of the true stress against the engineering strain, along a path that keeps the cell's periodicity and the symmetry that the load leaves. It is an upper bound for a crystal with no defects, and real ones usually fail far below it. Each functional followed its own path in VASP 6.6.1 (a patched build), but any value of HSE06's is an estimate from a single point. On the cases calculated so far, the main method missed its check against published measurements, most of them taken from abstracts or at second hand: the limit in tension should be at least the strength of the best whiskers, nanowires and sheets, and was 2.4 times that at the median of 31 axes. But it was over 10% below in 5, mostly fcc metals along [1 1 0], whose measurements are themselves doubtful. Over all, the order was right in 84% of the pairs whose measurements differ by over 30%."], "members": [{"member": "diamond-cubic C", "r2SCAN": 92.7, "PBEsol": 95.7, "RPBE": 85.6, "HSE06": 103.4}, {"member": "diamond-cubic Si", "note": "HSE06's estimate is rough, since on its coarser k-mesh the same estimate of r²SCAN's own stress is 6% off.", "r2SCAN": 22.1, "PBEsol": 20.3, "RPBE": 19.1, "HSE06": 23.9}, {"member": "diamond-cubic Ge", "r2SCAN": 14.5, "PBEsol": 13.2, "RPBE": 10.9, "HSE06": 15.3}], "agreement": {"margin": 0.2, "all methods": {"on_each_member's_sign": {"agree": 3, "disagree": 0}, "on_each_pair's_order": {"agree": 3, "disagree": 0}}, "PBEsol against r2SCAN": {"on_each_member's_sign": {"agree": 3, "disagree": 0}, "on_each_pair's_order": {"agree": 3, "disagree": 0}, "mean_difference": -0.0333, "mean_absolute_difference_as_percent_of_the_mean_size": 4.7, "mean_absolute_difference_in_changes_between_members_as_percent_of_their_mean_size": 6.1}, "RPBE against r2SCAN": {"on_each_member's_sign": {"agree": 3, "disagree": 0}, "on_each_pair's_order": {"agree": 3, "disagree": 0}, "mean_difference": -4.57, "mean_absolute_difference_as_percent_of_the_mean_size": 10.6, "mean_absolute_difference_in_changes_between_members_as_percent_of_their_mean_size": 5.2}, "HSE06 against r2SCAN": {"on_each_member's_sign": {"agree": 3, "disagree": 0}, "on_each_pair's_order": {"agree": 3, "disagree": 0}, "mean_difference": 4.43, "mean_absolute_difference_as_percent_of_the_mean_size": 10.3, "mean_absolute_difference_in_changes_between_members_as_percent_of_their_mean_size": 12.7}}}, {"quantity": "the strain at the peak, in per cent", "methods_and_checks": ["The ideal strength is the first peak of the true stress against the engineering strain, along a path that keeps the cell's periodicity and the symmetry that the load leaves. It is an upper bound for a crystal with no defects, and real ones usually fail far below it. Each functional followed its own path in VASP 6.6.1 (a patched build), but any value of HSE06's is an estimate from a single point. On the cases calculated so far, the main method missed its check against published measurements, most of them taken from abstracts or at second hand: the limit in tension should be at least the strength of the best whiskers, nanowires and sheets, and was 2.4 times that at the median of 31 axes. But it was over 10% below in 5, mostly fcc metals along [1 1 0], whose measurements are themselves doubtful. Over all, the order was right in 84% of the pairs whose measurements differ by over 30%."], "members": [{"member": "diamond-cubic C", "r2SCAN": 12.5, "PBEsol": 14.0, "RPBE": 13.8}, {"member": "diamond-cubic Si", "note": "HSE06's estimate is rough, since on its coarser k-mesh the same estimate of r²SCAN's own stress is 6% off.", "r2SCAN": 20.0, "PBEsol": 22.5, "RPBE": 20.0}, {"member": "diamond-cubic Ge", "r2SCAN": 20.0, "PBEsol": 20.0, "RPBE": 20.0}], "agreement": {"margin": 2.0, "all methods": {"on_each_member's_sign": {"agree": 3, "disagree": 0}, "on_each_pair's_order": {"agree": 2, "disagree": 0, "too_close_to_tell": 1}}, "PBEsol against r2SCAN": {"on_each_member's_sign": {"agree": 3, "disagree": 0}, "on_each_pair's_order": {"agree": 2, "disagree": 0, "too_close_to_tell": 1}, "mean_difference": 1.33, "mean_absolute_difference_as_percent_of_the_mean_size": 7.6, "mean_absolute_difference_in_changes_between_members_as_percent_of_their_mean_size": 33.3}, "RPBE against r2SCAN": {"on_each_member's_sign": {"agree": 3, "disagree": 0}, "on_each_pair's_order": {"agree": 2, "disagree": 0, "too_close_to_tell": 1}, "mean_difference": 0.433, "mean_absolute_difference_as_percent_of_the_mean_size": 2.5, "mean_absolute_difference_in_changes_between_members_as_percent_of_their_mean_size": 17.3}}}]}